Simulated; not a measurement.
{"formula": "YNi4", "space_group": "C2/m", "property": "orbital make-up of the electronic states", "method": {"name": "r²SCAN, with Löwdin's projections of the states", "program": "our DFT code", "known_error": "In our tests on 61 crystals, our DFT code and VASP agreed within 0.05 eV on a centre and 1 point on a share nine times in ten, but another choice of orbitals often changes a share by 10 to 60% of itself, and typically moves a centre by 0.1 eV, or by 0.3 for an early metal's d and 0.7 for a metal's p."}, "notes": ["Our DFT code projects the states on free atoms' orbitals, made orthogonal by Löwdin's method, and our own script averages over energy, so counts and shares are approximate.", "A shell's centre is the mean energy of the middle 80% of its filled states, over all its element's atoms, and its marks are the means around their 10% and 90% points. Its count includes its share of the bonds, so a formally empty shell has one too.", "Energies are from the Fermi level, and states are counted down to −12 eV, or −17 for Y 4d. A shell may have gaps between its marks, so its centre is a mean and needn't be a level. Weight in a distant band can pull a mark far out, and the centre too.", "Densities of states are of both spins, and are converged to about 5%, except beside narrow peaks and in dips. Those at the Fermi level are averaged over about 0.1 eV, so beside a steep edge they take in its tail.", "The rest of the states lies in shells that aren't named, such as most elements' outer s, or in no orbital, as between the atoms. Most metals' empty p shells aren't projected on, so their neighbours' counts and shares take in part of that weight.", "The d shell of Y is wide enough to take in part of the neighbours' states, so its weight in the filled states and at the Fermi level can be too high."], "caution": "The crystal's structure or ground state is in some doubt; see the notes after the results.", "values": {"filled_shells": {"Y 4d": {"electrons_per_atom": 2.3, "centre_eV": -2.72, "lower_mark_eV": -4.9, "upper_mark_eV": -0.7}, "Ni 3d": {"electrons_per_atom": 8.9, "centre_eV": -1.89, "lower_mark_eV": -3.5, "upper_mark_eV": -0.6}}, "states_at_the_fermi_level_per_eV_per_atom": 0.79, "mean_states_per_eV_per_atom_in_ranges_from_the_fermi_level": {"−1.5 to 0 eV": 2.05, "−0.3 to 0 eV": 0.89, "0 to 0.3 eV": 0.77, "0 to 1.5 eV": 0.58}, "shares_at_the_fermi_level_percent": {"Ni 3d": 79, "Y 4d": 9, "the rest": 12}, "states_at_the_fermi_level_per_eV_per_atom_of_its_element": {"Y 4d": 0.34, "Ni 3d": 0.78}}, "structure": {"cell": {"a": 4.813, "b": 8.447, "c": 10.114, "beta": 99.44}, "sites": [["Y", "2a", 0, 0, 0], ["Y", "4i", 0.13, 0, 0.3567], ["Ni", "4g", 0, 0.3347, 0], ["Ni", "4i", 0.4301, 0, 0.8002], ["Ni", "8j", 0.1321, 0.3206, 0.4027], ["Ni", "8j", 0.1847, 0.2502, 0.8041]], "relaxed_in": "r²SCAN", "starting_structure": "a guess, made by putting other elements into another crystal's structure, and relaxing or resizing it with learned potentials"}, "ground_state": {"method": "r²SCAN", "program": "our DFT code", "energy_above_hull_meV_per_atom": 19, "magnetic_order": "ferromagnetic", "kind_of_order_is_decided_in_this_method": false}, "notes_on_the_results": {"notes": ["Within 1.5 eV of the Fermi level the density of states, per eV and atom and averaged over about 0.1 eV, is highest (2.87) at −0.95 eV. Within 1.5 eV of the Fermi level it is lowest (0.43) at +0.85 eV.", "The remaining notes are on the crystal's structure and ground state.", "The magnetic order is undecided, since the lowest states are too close to rank with confidence. DFT often gives a metal weak moments that the real one lacks, so this one's may not be real."]}, "run_times": {"this_property": ["Our DFT code, r²SCAN single point with density of states (15 atoms, 324 k-points, 1,792-point k-mesh for the density of states, spin-polarised): 6.6 min on 16 vCPUs (Intel Xeon)."]}}